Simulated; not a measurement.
{"formula": "Mg2IrAg2", "space_group": "I4/mmm", "property": "orbital make-up of the electronic states", "method": {"name": "r²SCAN, with Löwdin's projections of the states", "program": "our DFT code", "known_error": "In our tests on 61 crystals, our DFT code and VASP agreed within 0.05 eV on a centre and 1 point on a share nine times in ten, but another choice of orbitals often changes a share by 10 to 60% of itself, and typically moves a centre by 0.1 eV, or by 0.3 for an early metal's d and 0.7 for a metal's p."}, "notes": ["Our DFT code projects the states on free atoms' orbitals, made orthogonal by Löwdin's method, and our own script averages over energy, so counts and shares are approximate.", "A shell's centre is the mean energy of the middle 80% of its filled states, over all its element's atoms, and its marks are the means around their 10% and 90% points. Its count includes its share of the bonds, so a formally empty shell has one too.", "Energies are from the Fermi level, and states are counted down to −12 eV. A shell may have gaps between its marks, so its centre is a mean and needn't be a level. Weight in a distant band can pull a mark far out, and the centre too.", "Densities of states are of both spins, and are converged to about 5%, except beside narrow peaks and in dips. Those at the Fermi level are averaged over about 0.1 eV, so beside a steep edge they take in its tail.", "These states are calculated without spin–orbit coupling, which would split Ir 5d."], "caution": "Some of these results are doubtful; see the notes after them.", "values": {"filled_shells": {"Ir 5d": {"electrons_per_atom": 8.7, "centre_eV": -2.13, "lower_mark_eV": -3.9, "upper_mark_eV": -0.9}, "Ag 4d": {"electrons_per_atom": 9.9, "centre_eV": -4.98, "lower_mark_eV": -6.0, "upper_mark_eV": -3.8}}, "states_at_the_fermi_level_per_eV_per_atom": 0.28, "mean_states_per_eV_per_atom_in_ranges_from_the_fermi_level": {"−1.5 to 0 eV": 0.6, "−0.3 to 0 eV": 0.3, "0 to 0.3 eV": 0.25, "0 to 1.5 eV": 0.25}, "shares_at_the_fermi_level_percent": {"Ir 5d": 19, "Ag 4d": 4, "the rest": 77}, "states_at_the_fermi_level_per_eV_per_atom_of_its_element": {"Ir 5d": 0.27, "Ag 4d": 0.028}}, "structure": {"cell": {"a": 3.17, "c": 16.371}, "sites": [["Mg", "4e", 0, 0, 0.4112], ["Ir", "2a", 0, 0, 0], ["Ag", "4e", 0, 0, 0.1954]], "relaxed_in": "r²SCAN", "starting_structure": "a guess, made by putting other elements into another crystal's structure, and relaxing or resizing it with learned potentials"}, "ground_state": {"method": "r²SCAN", "program": "our DFT code", "energy_above_hull_meV_per_atom": 4, "magnetic_order": "none"}, "notes_on_the_results": {"notes": ["Within 1.5 eV of the Fermi level the density of states, per eV and atom and averaged over about 0.1 eV, is highest (1.07) at −1.45 eV. Within 1.5 eV of the Fermi level it is lowest (0.21) at +0.60 eV.", "The rest of the states lies in shells that aren't named, such as most elements' outer s, or in no orbital, as between the atoms. At the Fermi level it is so large that the named shells are a poor description. Most metals' empty p shells aren't projected on, so their neighbours' counts and shares take in part of that weight."]}, "run_times": {"this_property": ["Our DFT code, r²SCAN single point with density of states (5 atoms, 11×11×11 k-mesh, 21×21×21 k-mesh for the density of states): 12 s on 16 vCPUs (AMD EPYC)."]}}